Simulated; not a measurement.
{"subject": "Diffusion of H along the coincidence interface of Cu(111) with β-Si3N4(0001)", "series": ["Solutes and the host's own atoms diffusing along the coincidence interface of Cu(111) with β-Si3N4(0001), in which the moving element changes", "Diffusion of H along interfaces of Cu (fcc), in which the liner or cap changes"], "method": "Plane-wave PAW r²SCAN, at a cutoff of 510 eV, with no spin–orbit coupling, zero-point energy, tunnelling or entropy. The periodic cell has 116 sites and one defect, 7.6 Å from its images. Its size is fixed, as are the atoms at its second interface, 14.0 Å away through the Cu and 11.9 Å on the other side. The perfect crystal's cell has 108 sites, and meshes that are about as dense. A learned potential proposed the defect's forms and the hops between them, some of several atoms at once, from 4.5 Å into the Cu, where heights are negative, to 1.0 Å beyond the interface. The guest wasn't tried on the sites of the Si3N4 or inside that, where it may lie lower. An optimiser of ours then relaxed on r²SCAN's forces the forms that might be lowest, and the forms and saddles of the lowest routes, aiming at 0.03 eV/Å, on 6 k-points and with a Gaussian smearing of 0.25 eV. Those runs had no spin. Hops in which atoms pass from site to site in a ring round the cell were left out. Each relaxed hop was traced from end to end, in steps that move no atom by more than about 0.7 Å, so a short one may have no points but its ends and its top. No frequencies were calculated. Each energy is a single point on 42 k-points, with a search for lower electronic states, extrapolated from a smearing of 0.15 eV. There the program solves a few k-points and interpolates to the rest, and the search's trials take a coarser mesh. The other methods are such single points on r²SCAN's deciding structures, on 42 k-points, scaled to their own volume of Cu: PBEsol (480 eV, lengths × 0.9964) and RPBE (480 eV, lengths × 1.0269). Lengths, charges and moments are r²SCAN's. A route is a chain of hops that carries H on without end, at least partly along the named direction, and its migration barrier is its highest point over that defect's lowest form. Each activation energy counts from the lowest state in its own cell, so where the interface binds the mover it can have a higher one than the crystal and still carry more. An activation energy adds the cost of forming that defect from the lowest state of H in the same cell, with the host's atoms taken from or given to the perfect crystal. H was made to travel only as an interstitial.", "known_errors": "In random cases without a gap, a second search, twice as hard and on another potential, changed the easiest direction's value by 0.03 eV on average (2% of the mean value), and by over 0.1 eV in 4 of 32, and the other direction's by 0.02 eV on average (1% of the mean value), and by over 0.1 eV in 3 of 32. In tests, mostly of metals' grain boundaries, a new search in a cell of about twice the area changed the easiest direction's value by 0.15 eV on average (8% of the mean value), and by over 0.1 eV in 7 of 12, and the other direction's by 0.13 eV on average (6% of the mean value), and by over 0.1 eV in 3 of 11. One ordered boundary or interface at 0 K isn't a real one, which is more disordered and has many routes.", "lab_check": "This sort missed its lab check, of activation energies along wires' interfaces. Differences between liners or caps were off by 0.39 eV, or 128% of their measured size. Real liners and caps are often amorphous, and ours are crystals.", "clean_interface": {"method": "r²SCAN", "surface_cells_of_wire_and_partner": [9, 1], "angle_between_their_shortest_lattice_vectors_deg": 0.0, "wire_strain_percent": 0, "partner_principal_strains_percent": [-0.3, -0.3], "wire_thickness_A": 14.0, "partner_thickness_A": 11.8, "wire_atoms_in_a_full_layer": 9, "wire_atoms_added_at_the_interface": -3, "wires_outer_layers": [{"atoms": 6, "spacing_from_the_partners_first_layer_A": 1.36}], "pairs_across_the_interface": {"Cu-N": {"shortest_A": 2.0, "within_2.44_A": {"pairs_per_nm2": 12.0, "mean_A": 2.01}}, "Cu-Si": {"shortest_A": 2.43, "within_2.92_A": {"pairs_per_nm2": 12.0, "mean_A": 2.51}}}, "work_of_parting_one_layer_within_the_wire_J_m2": 2.68, "found_by": "learned potentials' searches over translations and the number of the wire's atoms, with the lowest forms relaxed in r²SCAN. The orientation and termination were chosen, and the interface was kept sharp."}, "in_the_perfect_crystal": [{"defect": "H on a site", "searched": {"PET-MAD": {"starts": 5, "forms": 1}, "r²SCAN": {"forms": 1}}, "forms": [{"form": "A", "H": {"neighbours_A": {"Cu": [1.69, 1.69, 1.69]}, "next_atom_beyond_those_A": 2.79, "Voronoi_volume_A3": 10.0, "from_the_nearest_Cu_site_A": 1.2, "Bader_charge_e": -0.24}, "over_the_lowest_form_eV": {"r²SCAN": 0.0}}], "lowest_form_over_the_lowest_state_of_H_here_eV": {"r²SCAN": 0.96, "PBEsol": 1.08, "RPBE": 0.84}}, {"defect": "H as an interstitial", "searched": {"PET-MAD": {"starts": 23, "forms": 2, "paths": 8}, "r²SCAN": {"forms": 2, "paths": 1}}, "forms": [{"form": "A", "H": {"neighbours_A": {"Cu": [1.83, 1.83, 1.83, 1.83, 1.83, 1.83]}, "next_atom_beyond_those_A": 3.11, "Voronoi_volume_A3": 6.1, "Bader_charge_e": -0.28}, "over_the_lowest_form_eV": {"r²SCAN": 0.0}}, {"form": "B", "H": {"neighbours_A": {"Cu": [1.64, 1.64, 1.64, 1.64]}, "next_atom_beyond_those_A": 2.98, "Voronoi_volume_A3": 7.0, "Bader_charge_e": -0.3}, "over_the_lowest_form_eV": {"r²SCAN": 0.21}}], "lowest_form_over_the_lowest_state_of_H_here_eV": {"r²SCAN": 0.0, "PBEsol": 0.0, "RPBE": 0.0}, "main_hops": [{"hop": 1, "between_forms": ["A", "B"], "atoms_that_move_A": [["H", 1.54]], "H_at_the_top": {"neighbours_A": {"Cu": [1.59, 1.59, 1.59]}, "next_atom_beyond_those_A": 2.13, "Voronoi_volume_A3": 6.9, "Bader_charge_e": -0.27}, "top_over_its_two_ends_eV": {"r²SCAN": [0.36, 0.15]}, "top_over_the_lowest_form_eV": {"r²SCAN": 0.36}}], "lowest_route_in_any_direction": {"hops_in_a_repeat": 2, "repeat_A": 2.53, "highest_hop": 1, "migration_barrier_eV": {"r²SCAN": 0.36, "PBEsol": 0.4, "RPBE": 0.31}}}], "at_the_interface": [{"defect": "H on a site", "searched": {"PET-MAD": {"starts": 21, "forms": 10}, "r²SCAN": {"forms": 2}}, "forms": [{"form": "A", "H": {"height_A": -0.42, "neighbours_A": {"Si": [1.53], "Cu": [1.7]}, "next_atom_beyond_those_A": 2.54, "Voronoi_volume_A3": 12.7, "from_the_nearest_Cu_site_A": 1.48, "Bader_charge_e": -0.68}, "over_the_lowest_form_eV": {"r²SCAN": 0.0}}]}, {"defect": "H as an interstitial", "searched": {"PET-MAD": {"starts": 111, "forms": 25, "paths": 299}, "r²SCAN": {"forms": 5, "paths": 3, "further_tops_looked_at": 11}}, "forms": [{"form": "A", "H": {"height_A": -0.41, "neighbours_A": {"Si": [1.54], "Cu": [1.7, 1.76]}, "next_atom_beyond_those_A": 2.52, "Voronoi_volume_A3": 9.6, "Bader_charge_e": -0.68}, "over_the_lowest_form_eV": {"r²SCAN": 0.0}}, {"form": "B", "H": {"height_A": -1.95, "neighbours_A": {"Cu": [1.68, 1.68, 1.68]}, "next_atom_beyond_those_A": 2.54, "Voronoi_volume_A3": 10.5, "Bader_charge_e": -0.27}, "over_the_lowest_form_eV": {"r²SCAN": 0.02}}, {"form": "C", "H": {"height_A": -1.52, "neighbours_A": {"Cu": [1.75, 1.75, 1.75, 1.93, 1.94, 1.94]}, "next_atom_beyond_those_A": 3.19, "Voronoi_volume_A3": 6.3, "Bader_charge_e": -0.3}, "over_the_lowest_form_eV": {"r²SCAN": 0.32}}, {"form": "D", "H": {"height_A": -1.19, "neighbours_A": {"Cu": [1.58, 1.63, 1.85]}, "next_atom_beyond_those_A": 2.16, "Voronoi_volume_A3": 8.5, "Bader_charge_e": -0.25}, "over_the_lowest_form_eV": {"r²SCAN": 0.54}}], "lowest_form_over_the_lowest_state_of_H_here_eV": {"r²SCAN": 0.0, "PBEsol": 0.0, "RPBE": 0.0}, "main_hops": [{"hop": 1, "between_forms": ["A", "D"], "atoms_that_move_A": [["H", 1.44]], "H_at_the_top": {"height_A": -1.2, "neighbours_A": {"Cu": [1.59, 1.63, 1.84]}, "next_atom_beyond_those_A": 2.17, "Voronoi_volume_A3": 8.5, "Bader_charge_e": -0.25}, "top_over_its_two_ends_eV": {"r²SCAN": [0.54, 0.0]}, "top_over_the_lowest_form_eV": {"r²SCAN": 0.54}}, {"hop": 2, "between_forms": ["A", "B"], "atoms_that_move_A": [["H", 2.72]], "H_at_the_top": {"height_A": -1.5, "neighbours_A": {"Cu": [1.54, 1.79]}, "next_atom_beyond_those_A": 2.31, "Voronoi_volume_A3": 10.4, "Bader_charge_e": -0.2}, "top": "A saddle that converged only to 0.14 eV/Å.", "top_over_its_two_ends_eV": {"r²SCAN": [0.63, 0.61]}, "top_over_the_lowest_form_eV": {"r²SCAN": 0.63}}, {"hop": 3, "between_forms": ["D", "C"], "atoms_that_move_A": [["H", 1.78]], "H_at_the_top": {"height_A": -1.36, "neighbours_A": {"Cu": [1.55, 1.59, 1.59]}, "next_atom_beyond_those_A": 2.47, "Voronoi_volume_A3": 8.0, "Bader_charge_e": -0.28}, "top_over_its_two_ends_eV": {"r²SCAN": [0.12, 0.34]}, "top_over_the_lowest_form_eV": {"r²SCAN": 0.66}}], "lowest_route_along_[-101]": {"hops_in_a_repeat": 6, "repeat_A": {"[-101]": 3.79, "[1-21]": 6.57}, "highest_hop": 3, "migration_barrier_eV": {"r²SCAN": 0.66, "PBEsol": 0.7, "RPBE": 0.67}}, "lowest_route_along_[1-21]": {"hops_in_a_repeat": 6, "repeat_A": {"[-101]": 3.79, "[1-21]": 6.57}, "highest_hop": 3, "migration_barrier_eV": {"r²SCAN": 0.66, "PBEsol": 0.7, "RPBE": 0.67}}}], "result": {"in the perfect crystal": {"carried_in_r²SCAN_by": "H as an interstitial", "activation_energy_eV": {"r²SCAN": 0.36, "PBEsol": 0.4, "RPBE": 0.31}}, "along [-101]": {"carried_in_r²SCAN_by": "H as an interstitial", "activation_energy_eV": {"r²SCAN": 0.66, "PBEsol": 0.7, "RPBE": 0.67}}, "along [1-21]": {"carried_in_r²SCAN_by": "H as an interstitial", "activation_energy_eV": {"r²SCAN": 0.66, "PBEsol": 0.7, "RPBE": 0.67}}, "segregation_energy_eV_negative_if_bound": {"r²SCAN": -0.46, "PBEsol": -0.38, "RPBE": -0.53}, "easiest_top_over_the_lowest_state_in_the_perfect_crystal_eV": {"r²SCAN": 0.2, "PBEsol": 0.31, "RPBE": 0.14}, "easiest_direction_less_the_perfect_crystal_eV": {"r²SCAN": 0.3, "PBEsol": 0.29, "RPBE": 0.36}, "agreement": "The methods agree on the sign. In r²SCAN, PBEsol and RPBE the activation energy is higher along the interface. They span 0.07 eV, or 19% of the largest.", "with_the_segregation_energy_counted": {"about": "That difference plus the segregation energy is the change in the activation energy of the flux of H, while it's dilute and in equilibrium with the perfect crystal. A strongly bound one soon fills its sites, and then gains less.", "easiest_direction_less_the_perfect_crystal_eV": {"r²SCAN": -0.16, "PBEsol": -0.09, "RPBE": -0.17}, "agreement": "The methods agree on the sign. In r²SCAN, PBEsol and RPBE that flux has a lower activation energy along the interface. They span 0.08 eV, or 47% of the largest."}, "log10_rates": {"about": "The common logarithm of (kT/h) exp(−E/kT), per second, with that activation energy as E. The prefactor is assumed, and entropies and correlation are left out, so it may be off by a few powers of ten.", "at_100_C": {"easiest direction": {"r²SCAN": 4.0, "PBEsol": 3.4, "RPBE": 3.8, "spread": 0.6}, "perfect crystal": {"r²SCAN": 8.0, "PBEsol": 7.5, "RPBE": 8.7, "spread": 1.2}}, "at_400_C": {"easiest direction": {"r²SCAN": 8.2, "PBEsol": 7.9, "RPBE": 8.1, "spread": 0.3}, "perfect crystal": {"r²SCAN": 10.5, "PBEsol": 10.2, "RPBE": 10.8, "spread": 0.6}}}}, "structures": {"of": "H as an interstitial, at the interface, relaxed in r²SCAN", "cell_A": [[7.5849, 0.0, 0.0], [-3.7924, 6.5687, 0.0], [0.0, 0.0, 25.8632]], "interface_at_z_A": 12.93, "symbols": "Cu Cu Cu Cu Cu Cu Cu Cu Cu Si Si Si N N N N Si Si Si N N N N Cu Cu Cu Cu Cu Cu Cu Cu Cu Cu Cu Cu Cu Cu Cu Cu Cu Cu Cu Cu Cu Cu Cu Cu Cu Cu Cu Cu Cu Cu Cu Cu Cu Cu Cu Cu Cu Cu Cu Cu Cu Cu Cu Cu Cu Cu Cu Cu Cu Cu Cu Si Si Si N N N N Si Si Si N N N N Si Si Si N N N N Si Si Si N N N N Si Si Si N N N N Si Si Si N N N N H", "lowest_form_A": [[2.53, 3.04, 25.83], [1.3, 5.21, 25.47], [3.7, 0.68, 25.83], [5.16, 2.87, 25.83], [3.75, 5.14, 25.85], [6.37, 0.77, 25.85], [0.07, 2.86, 25.47], [-1.35, 5.09, 25.47], [1.28, 0.68, 25.85], [0.22, 2.67, 22.4], [1.38, 5.42, 22.4], [-1.58, 5.06, 22.4], [0.01, 4.39, 22.44], [6.22, 1.98, 22.35], [2.78, 4.4, 22.35], [2.4, 0.21, 22.35], [3.6, 3.95, 23.8], [2.38, 1.15, 23.8], [5.42, 1.49, 23.8], [3.8, 2.2, 23.8], [-2.41, 4.61, 23.84], [1.02, 2.18, 23.84], [1.41, 6.37, 23.84], [3.81, 2.19, 1.98], [2.51, 4.41, 1.96], [1.27, 6.56, 1.94], [-1.2, 2.21, 1.96], [-2.5, 4.38, 1.94], [0.02, 0.0, 2.0], [1.28, 2.2, 1.94], [0.02, 4.38, 1.66], [-1.25, 6.52, 1.96], [5.09, 1.45, 4.0], [3.81, 3.65, 4.0], [2.54, 5.83, 4.02], [0.03, 1.46, 4.02], [-1.22, 3.66, 3.97], [-2.5, 5.83, 4.02], [2.55, 1.44, 4.0], [1.27, 3.65, 3.97], [0.03, 5.81, 3.97], [0.03, 2.91, 6.06], [-1.23, 5.1, 6.06], [1.29, 0.72, 6.07], [2.55, 2.91, 6.04], [1.29, 5.1, 6.06], [3.83, 0.71, 6.04], [5.1, 2.92, 6.04], [3.83, 5.1, 6.06], [6.35, 0.72, 6.07], [1.3, 2.16, 8.1], [0.04, 4.37, 8.12], [2.56, -0.01, 8.12], [3.83, 2.17, 8.08], [2.58, 4.37, 8.12], [5.1, -0.01, 8.12], [6.35, 2.16, 8.12], [-2.49, 4.37, 8.1], [0.04, -0.03, 8.12], [2.58, 1.46, 10.17], [1.31, 3.63, 10.12], [0.06, 5.81, 10.16], [5.07, 1.44, 10.19], [3.87, 3.62, 10.16], [2.56, 5.8, 10.22], [0.01, 1.44, 10.17], [-1.2, 3.64, 10.13], [-2.46, 5.81, 10.19], [2.64, 2.99, 12.18], [6.24, 0.59, 12.21], [5.21, 2.98, 12.22], [3.98, 5.1, 12.22], [1.24, 0.74, 12.15], [3.8, 0.64, 12.23], [0.18, 2.75, 13.76], [1.36, 5.52, 13.61], [-1.66, 5.06, 13.61], [-0.03, 4.44, 13.53], [6.24, 2.02, 13.66], [2.7, 4.42, 13.64], [2.42, 0.2, 13.65], [3.56, 3.94, 15.07], [2.41, 1.17, 15.08], [5.38, 1.54, 15.08], [3.79, 2.22, 15.0], [-2.44, 4.63, 15.12], [1.02, 2.22, 15.15], [1.39, 6.39, 15.13], [0.19, 2.69, 16.59], [1.38, 5.43, 16.56], [-1.6, 5.09, 16.56], [-0.01, 4.4, 16.53], [6.2, 1.98, 16.56], [2.78, 4.41, 16.55], [2.38, 0.24, 16.55], [3.59, 3.92, 18.0], [2.41, 1.18, 18.01], [5.37, 1.52, 18.01], [3.79, 2.21, 17.99], [-2.42, 4.63, 18.01], [1.0, 2.19, 18.03], [1.4, 6.37, 18.02], [0.2, 2.68, 19.48], [1.38, 5.42, 19.47], [-1.58, 5.08, 19.47], [-0.0, 4.39, 19.47], [6.2, 1.97, 19.46], [2.79, 4.41, 19.46], [2.39, 0.23, 19.46], [3.6, 3.92, 20.91], [2.41, 1.17, 20.91], [5.38, 1.51, 20.91], [3.8, 2.2, 20.93], [-2.4, 4.62, 20.92], [1.01, 2.19, 20.93], [1.41, 6.36, 20.93], [1.03, 2.38, 12.52]], "top_of_the_easiest_route_A": [[2.53, 3.04, 25.83], [1.3, 5.21, 25.47], [3.7, 0.68, 25.83], [5.16, 2.87, 25.83], [3.75, 5.14, 25.85], [6.37, 0.77, 25.85], [0.07, 2.86, 25.47], [-1.35, 5.09, 25.47], [1.28, 0.68, 25.85], [0.22, 2.67, 22.4], [1.38, 5.42, 22.4], [-1.58, 5.06, 22.4], [0.01, 4.39, 22.44], [6.22, 1.98, 22.35], [2.78, 4.4, 22.35], [2.4, 0.21, 22.35], [3.6, 3.95, 23.8], [2.38, 1.15, 23.8], [5.42, 1.49, 23.8], [3.8, 2.2, 23.8], [-2.41, 4.61, 23.84], [1.02, 2.18, 23.84], [1.41, 6.37, 23.84], [3.79, 2.2, 1.98], [2.49, 4.41, 1.96], [1.26, 6.56, 1.94], [-1.22, 2.22, 1.97], [-2.51, 4.38, 1.94], [0.0, 0.01, 2.0], [1.26, 2.21, 1.94], [0.0, 4.39, 1.66], [-1.27, 6.53, 1.96], [5.06, 1.47, 4.0], [3.78, 3.67, 4.0], [2.51, 5.85, 4.02], [0.0, 1.48, 4.02], [-1.25, 3.67, 3.98], [-2.53, 5.84, 4.02], [2.52, 1.46, 4.0], [1.24, 3.67, 3.97], [-0.0, 5.82, 3.97], [-0.01, 2.94, 6.07], [-1.27, 5.12, 6.07], [1.25, 0.74, 6.06], [2.5, 2.93, 6.04], [1.24, 5.11, 6.06], [3.78, 0.73, 6.04], [5.05, 2.94, 6.05], [3.78, 5.12, 6.06], [6.31, 0.74, 6.06], [1.25, 2.19, 8.11], [-0.02, 4.39, 8.13], [2.5, 0.03, 8.12], [3.77, 2.2, 8.09], [2.52, 4.38, 8.11], [5.03, 0.02, 8.09], [6.29, 2.19, 8.14], [-2.56, 4.4, 8.12], [-0.01, 0.02, 8.12], [2.51, 1.5, 10.2], [1.22, 3.66, 10.15], [-0.03, 5.85, 10.14], [5.0, 1.46, 10.19], [3.78, 3.63, 10.18], [2.47, 5.83, 10.09], [-0.03, 1.52, 10.22], [-1.3, 3.68, 10.16], [-2.52, 5.86, 10.19], [2.44, 2.99, 12.24], [6.2, 0.64, 12.27], [5.16, 2.91, 12.23], [4.08, 5.0, 12.26], [1.21, 0.89, 12.24], [3.77, 0.62, 12.24], [0.3, 2.66, 13.62], [1.35, 5.49, 13.64], [-1.62, 5.01, 13.63], [0.01, 4.38, 13.5], [6.27, 2.02, 13.66], [2.72, 4.42, 13.65], [2.43, 0.16, 13.66], [3.58, 3.92, 15.07], [2.43, 1.15, 15.08], [5.4, 1.53, 15.08], [3.8, 2.2, 14.98], [-2.41, 4.59, 15.13], [1.04, 2.18, 15.13], [1.4, 6.38, 15.14], [0.21, 2.67, 16.56], [1.39, 5.42, 16.57], [-1.58, 5.07, 16.57], [0.01, 4.39, 16.53], [6.21, 1.97, 16.56], [2.79, 4.4, 16.55], [2.4, 0.22, 16.56], [3.6, 3.91, 18.0], [2.41, 1.17, 18.01], [5.38, 1.51, 18.01], [3.8, 2.2, 17.99], [-2.4, 4.62, 18.02], [1.01, 2.18, 18.02], [1.42, 6.36, 18.02], [0.21, 2.67, 19.47], [1.39, 5.42, 19.48], [-1.58, 5.07, 19.48], [0.01, 4.39, 19.48], [6.21, 1.97, 19.46], [2.79, 4.4, 19.46], [2.39, 0.22, 19.46], [3.6, 3.91, 20.91], [2.41, 1.17, 20.91], [5.38, 1.51, 20.91], [3.8, 2.2, 20.93], [-2.4, 4.62, 20.93], [1.01, 2.19, 20.93], [1.41, 6.36, 20.93], [3.02, 5.97, 11.57]]}, "run_times": ["search for forms and paths on the learned potential PET-MAD, 13 runs (108 to 117 atoms): 1 to 257 s each on 8 vCPUs (AMD EPYC, AMD EPYC 9755, Intel Xeon).", "search for forms and paths on the learned potential PET-MAD, 2 runs (116 to 117 atoms): 22 to 2,922 s each on 16 vCPUs (AMD EPYC, AMD EPYC 9755).", "force constants on the learned potential PET-MAD, from which DFT's optimiser starts, 5 runs (116 to 117 atoms): 40 to 89 s each on 8 vCPUs (AMD EPYC, AMD EPYC 9755, Intel Xeon).", "r²SCAN relaxations of forms, paths and saddles in the DFT code, 7 runs (116 to 117 atoms): 11 to 100 s each on one H100.", "r²SCAN single point, with a search for lower electronic states, in the DFT code, 9 runs (108 to 117 atoms): 29 to 42 s each on one H100.", "PBEsol stresses of the perfect crystal, for its lattice, in the DFT code (1 atoms): 4 s on 16 vCPUs (AMD EPYC).", "PBEsol single point, with a search for lower electronic states, in the DFT code, 7 runs (108 to 117 atoms): 20 to 37 s each on one H100.", "RPBE stresses of the perfect crystal, for its lattice, in the DFT code (1 atoms): 5 s on 16 vCPUs (AMD EPYC).", "RPBE single point, with a search for lower electronic states, in the DFT code, 7 runs (108 to 117 atoms): 21 to 39 s each on one H100.", "r²SCAN single point, with a search for lower electronic states, in the DFT code (116 atoms): 39 s on one H200.", "PBEsol single point, with a search for lower electronic states, in the DFT code (116 atoms): 24 s on one H200.", "RPBE single point, with a search for lower electronic states, in the DFT code (116 atoms): 19 s on one H200.", "r²SCAN relaxations of forms, paths and saddles in the DFT code, 4 runs (108 to 109 atoms): 180 to 434 s each on 8 vCPUs (AMD EPYC, AMD EPYC 9755).", "r²SCAN single point, with a search for lower electronic states, in the DFT code, 4 runs (108 to 109 atoms): 494 to 592 s each on 16 vCPUs (AMD EPYC).", "PBEsol single point, with a search for lower electronic states, in the DFT code, 2 runs (109 atoms): 425 to 431 s each on 16 vCPUs (AMD EPYC 9755).", "RPBE single point, with a search for lower electronic states, in the DFT code, 2 runs (109 atoms): 459 to 917 s each on 16 vCPUs (Intel Xeon 6975P-C, Intel Xeon Platinum 8375C)."]}